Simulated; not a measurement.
{"series": "Pairs of Y on a site of Ge with a defect on a site of O in quartz-type GeO2, at the charge -2", "what_changes": "the partner", "about": "These values are gathered from the members' own records, and the series may have further members that aren't given here. A pair of members is compared in the methods that have both. The methods disagree on it if two put it in opposite orders, each by more than any stated margin, and it's otherwise too close to tell if one is within that margin. Signs are counted likewise. A percentage is null where the mean size is within the margin. Agreement between methods doesn't show that they're right.", "quantities": [{"quantity": "the relaxation volume with the Fermi level tied to the valence band's edge, in Å³", "methods_and_checks": ["Plane-wave PAW DFT, from supercells' stresses, with each method on its own lattice. Against measurements, and as a share of their mean size, HSE06 missed the volumes of 12 dopants in Si, Ge, GaAs and diamond by 20% on average, the pressure shifts of 16 levels in Si, Ge, GaAs and InP by 19%, and the traceless dipoles of 6 defects in Si and diamond by 26%, with every clear sign right. Most of those levels' shifts are largely the band's own. No other host was checked, and so no oxide or nitride."], "members": [{"member": "F on a site of O", "HSE06": 27.3, "DD-r²SCAN": 25.0, "r²SCAN": 22.4}, {"member": "N on a site of O", "note": "In the search this pair lay above its separated parts at every Fermi level, so it isn't bound, and would last only while they can't move. The stress and the energies under pressure disagree on this volume.", "HSE06": 11.3, "DD-r²SCAN": 11.3, "r²SCAN": 8.3}], "agreement": {"margin": 0.7, "all methods": {"on_each_member's_sign": {"agree": 2, "disagree": 0}, "on_each_pair's_order": {"agree": 1, "disagree": 0}}, "DD-r²SCAN against HSE06": {"on_each_member's_sign": {"agree": 2, "disagree": 0}, "on_each_pair's_order": {"agree": 1, "disagree": 0}, "mean_difference": -1.15, "mean_absolute_difference_as_percent_of_the_mean_size": 6.0, "mean_absolute_difference_in_changes_between_members_as_percent_of_their_mean_size": 14.4}, "r²SCAN against HSE06": {"on_each_member's_sign": {"agree": 2, "disagree": 0}, "on_each_pair's_order": {"agree": 1, "disagree": 0}, "mean_difference": -3.95, "mean_absolute_difference_as_percent_of_the_mean_size": 20.5, "mean_absolute_difference_in_changes_between_members_as_percent_of_their_mean_size": 11.9}}}]}